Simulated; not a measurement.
{"series": "Single impacts of H at 25 eV on amorphous SiO₂, along the normal, aimed at a point 0.1 Å from the highest atom of the first element in the host's formula", "what_changes": "the surface's ending or coverage, and with it the atoms at the aim", "about": "These values are gathered from the members' own records, and the series may have further members that aren't given here. A pair of members is compared in the methods that have both. The methods disagree on it if two put it in opposite orders, each by more than any stated margin, and it's otherwise too close to tell if one is within that margin. Signs are counted likewise. A percentage is null where the mean size is within the margin. Agreement between methods doesn't show that they're right.", "quantities": [{"quantity": "the share of its energy that the projectile takes away, in %", "methods_and_checks": ["Each value is from one trajectory of a neutral atom into a slab at rest, by Born–Oppenheimer dynamics in VASP in the functional that is named. It hasn't been checked against measurements. The periodic cells are small, which can change what leaves and the damage. Such cells were tested against much larger ones with Ar, on a learned potential. Where either cell lost an atom off its top, both lost as many in about 70%. The counts of broken bonds differed by 28% of their mean. Bonds are judged by distance."], "members": [{"member": "a rearranged form of amorphous SiO₂ with F", "note": "In r²SCAN: The H is reflected, and keeps 22.79 eV (91.2% of its energy). Nothing else leaves within 71 fs. No bond is left broken or new.", "r²SCAN": 91.2}, {"member": "amorphous SiO₂ with 1.4 free OH per nm²", "note": "In r²SCAN: The H is reflected, and keeps 22.03 eV (88.1% of its energy). Nothing else leaves within 80 fs. No bond is left broken or new. Its own record lists a doubt.", "r²SCAN": 88.1}, {"member": "amorphous SiO₂ with 4.1 Si–CH₃ per nm²", "note": "In r²SCAN: The H is reflected, and keeps 22.07 eV (88.3% of its energy). Nothing else leaves within 82 fs. No bond is left broken or new. Its own record lists a doubt.", "r²SCAN": 88.3}]}, {"quantity": "the projectile's greatest depth beneath the top layer of Si atoms, in Å", "methods_and_checks": ["Each value is from one trajectory of a neutral atom into a slab at rest, by Born–Oppenheimer dynamics in VASP in the functional that is named. It hasn't been checked against measurements. That layer's height is the one above which the slab at rest has about one such atom per 30 Å²."], "members": [{"member": "a rearranged form of amorphous SiO₂ with F", "note": "Its highest Si, which is bonded to 3 O and 1 F, lies 1.1 Å above that layer, and its highest atom of any kind 2.3 Å.", "r²SCAN": -1.76}, {"member": "amorphous SiO₂ with 1.4 free OH per nm²", "note": "Its highest Si, which is bonded to 4 O, lies 0.7 Å above that layer, and its highest atom of any kind 1.8 Å. Its own record lists a doubt.", "r²SCAN": -1.41}, {"member": "amorphous SiO₂ with 4.1 Si–CH₃ per nm²", "note": "Its highest Si, which is bonded to 1 C and 3 O, lies 0.6 Å above that layer, and its highest atom of any kind 2.8 Å. Its own record lists a doubt.", "r²SCAN": -1.25}]}, {"quantity": "the greatest kinetic energy of any of the slab's atoms, in eV", "methods_and_checks": ["Each value is from one trajectory of a neutral atom into a slab at rest, by Born–Oppenheimer dynamics in VASP in the functional that is named. It hasn't been checked against measurements."], "members": [{"member": "a rearranged form of amorphous SiO₂ with F", "r²SCAN": 1.69}, {"member": "amorphous SiO₂ with 1.4 free OH per nm²", "note": "Its own record lists a doubt.", "r²SCAN": 2.64}, {"member": "amorphous SiO₂ with 4.1 Si–CH₃ per nm²", "note": "Its own record lists a doubt.", "r²SCAN": 2.59}]}, {"quantity": "the potential energy at the step with the greatest force on the projectile, in eV", "methods_and_checks": ["Single points in VASP on structures from one r²SCAN trajectory for each member, counted from the slab at rest and the projectile far away. All the methods share those structures, and what an impact leaves is partly chance, so their agreement doesn't make a jump between members a trend. No such energy has been checked against a measurement."], "members": [{"member": "a rearranged form of amorphous SiO₂ with F", "r²SCAN": 18.68, "r²SCAN+rVV10": 18.67, "PBEsol": 18.47, "RPBE": 18.85}, {"member": "amorphous SiO₂ with 1.4 free OH per nm²", "note": "Its own record lists a doubt.", "r²SCAN": 23.69, "r²SCAN+rVV10": 23.67, "PBEsol": 23.47, "RPBE": 23.86}, {"member": "amorphous SiO₂ with 4.1 Si–CH₃ per nm²", "note": "Its own record lists a doubt.", "r²SCAN": 23.45, "r²SCAN+rVV10": 23.43, "PBEsol": 23.27, "RPBE": 23.65}], "agreement": {"margin": 0.2, "all methods": {"on_each_member's_sign": {"agree": 3, "disagree": 0}, "on_each_pair's_order": {"agree": 2, "disagree": 0, "too_close_to_tell": 1}}, "r²SCAN+rVV10 against r²SCAN": {"on_each_member's_sign": {"agree": 3, "disagree": 0}, "on_each_pair's_order": {"agree": 3, "disagree": 0}, "mean_difference": -0.0167, "mean_absolute_difference_as_percent_of_the_mean_size": 0.1, "mean_absolute_difference_in_changes_between_members_as_percent_of_their_mean_size": 0.2}, "PBEsol against r²SCAN": {"on_each_member's_sign": {"agree": 3, "disagree": 0}, "on_each_pair's_order": {"agree": 2, "disagree": 0, "too_close_to_tell": 1}, "mean_difference": -0.203, "mean_absolute_difference_as_percent_of_the_mean_size": 0.9, "mean_absolute_difference_in_changes_between_members_as_percent_of_their_mean_size": 0.8}, "RPBE against r²SCAN": {"on_each_member's_sign": {"agree": 3, "disagree": 0}, "on_each_pair's_order": {"agree": 3, "disagree": 0}, "mean_difference": 0.18, "mean_absolute_difference_as_percent_of_the_mean_size": 0.8, "mean_absolute_difference_in_changes_between_members_as_percent_of_their_mean_size": 0.6}}}]}